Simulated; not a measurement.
{"series": "Domain walls in CdS, on its own relaxed lattice", "what_changes": "the wall", "about": "These values are gathered from the members' own records, and the series may have further members that aren't given here. A pair of members is compared in the methods that have both. The methods disagree on it if two put it in opposite orders, each by more than any stated margin, and it's otherwise too close to tell if one is within that margin. Signs are counted likewise. A percentage is null where the mean size is within the margin. Agreement between methods doesn't show that they're right.", "quantities": [{"quantity": "the wall's energy, in mJ/m²", "methods_and_checks": ["Plane-wave PAW DFT at 0 K in the DFT code. r²SCAN+rVV10, r²SCAN and PBEsol each have their own structures, and the LDA and HSE06 are single points on the first's, scaled to their own lattices. No directly measured wall energy was found to check these against."], "members": [{"member": "180° wall on (10-10), the zigzag inversion boundary IDB*", "r²SCAN+rVV10": 118.4, "r²SCAN": 103.8, "PBEsol": 103.1, "LDA": 122.9, "HSE06": 94.2}, {"member": "180° wall on (11-20), the armchair inversion boundary", "r²SCAN+rVV10": 138.6, "r²SCAN": 121.3, "PBEsol": 120.7, "LDA": 143.3, "HSE06": 109.9}, {"member": "180° wall on (21-30), an IDB* with a kink every 2½ cells, whose step moves those kinks", "r²SCAN+rVV10": 135.4, "r²SCAN": 118.6, "PBEsol": 118.0, "LDA": 140.2, "HSE06": 107.4}, {"member": "180° wall on (31-40), an IDB* with a kink every 3½ cells, whose step moves those kinks", "r²SCAN+rVV10": 132.2, "r²SCAN": 115.8, "PBEsol": 115.2, "LDA": 136.9, "HSE06": 104.9}], "agreement": {"margin": 2.0, "all methods": {"on_each_member's_sign": {"agree": 4, "disagree": 0}, "on_each_pair's_order": {"agree": 6, "disagree": 0}}, "r²SCAN against r²SCAN+rVV10": {"on_each_member's_sign": {"agree": 4, "disagree": 0}, "on_each_pair's_order": {"agree": 6, "disagree": 0}, "mean_difference": -16.3, "mean_absolute_difference_as_percent_of_the_mean_size": 12.4, "mean_absolute_difference_in_changes_between_members_as_percent_of_their_mean_size": 13.3}, "PBEsol against r²SCAN+rVV10": {"on_each_member's_sign": {"agree": 4, "disagree": 0}, "on_each_pair's_order": {"agree": 6, "disagree": 0}, "mean_difference": -16.9, "mean_absolute_difference_as_percent_of_the_mean_size": 12.9, "mean_absolute_difference_in_changes_between_members_as_percent_of_their_mean_size": 12.9}, "LDA against r²SCAN+rVV10": {"on_each_member's_sign": {"agree": 4, "disagree": 0}, "on_each_pair's_order": {"agree": 6, "disagree": 0}, "mean_difference": 4.68, "mean_absolute_difference_as_percent_of_the_mean_size": 3.6, "mean_absolute_difference_in_changes_between_members_as_percent_of_their_mean_size": 1.4}, "HSE06 against r²SCAN+rVV10": {"on_each_member's_sign": {"agree": 4, "disagree": 0}, "on_each_pair's_order": {"agree": 6, "disagree": 0}, "mean_difference": -27.0, "mean_absolute_difference_as_percent_of_the_mean_size": 20.6, "mean_absolute_difference_in_changes_between_members_as_percent_of_their_mean_size": 22.3}}}, {"quantity": "the barrier to one step of the whole wall, in mJ/m²", "methods_and_checks": ["Plane-wave PAW DFT at 0 K in the DFT code. r²SCAN+rVV10, r²SCAN and PBEsol each have their own structures, and the LDA and HSE06 are single points on the first's, scaled to their own lattices. These barriers are for a periodic cell, and none has been checked against a measurement. In AlN eight defects' effects on one changed by 100% of their mean size, on average, in a cell of twice the area."], "members": [{"member": "180° wall on (10-10), the zigzag inversion boundary IDB*", "r²SCAN+rVV10": 176.4, "r²SCAN": 171.6, "PBEsol": 184.7, "LDA": 202.7, "HSE06": 172.5}, {"member": "180° wall on (11-20), the armchair inversion boundary", "r²SCAN+rVV10": 95.7, "r²SCAN": 94.1, "PBEsol": 101.9, "LDA": 111.5, "HSE06": 95.3}, {"member": "180° wall on (21-30), an IDB* with a kink every 2½ cells, whose step moves those kinks", "r²SCAN+rVV10": 62.7, "r²SCAN": 61.8, "PBEsol": 66.7, "LDA": 73.0, "HSE06": 62.6}, {"member": "180° wall on (31-40), an IDB* with a kink every 3½ cells, whose step moves those kinks", "r²SCAN+rVV10": 46.0, "r²SCAN": 45.2, "PBEsol": 48.9, "LDA": 53.5, "HSE06": 45.7}], "agreement": {"margin": 2.0, "all methods": {"on_each_member's_sign": {"agree": 4, "disagree": 0}, "on_each_pair's_order": {"agree": 6, "disagree": 0}}, "r²SCAN against r²SCAN+rVV10": {"on_each_member's_sign": {"agree": 4, "disagree": 0}, "on_each_pair's_order": {"agree": 6, "disagree": 0}, "mean_difference": -2.03, "mean_absolute_difference_as_percent_of_the_mean_size": 2.1, "mean_absolute_difference_in_changes_between_members_as_percent_of_their_mean_size": 3.0}, "PBEsol against r²SCAN+rVV10": {"on_each_member's_sign": {"agree": 4, "disagree": 0}, "on_each_pair's_order": {"agree": 6, "disagree": 0}, "mean_difference": 5.35, "mean_absolute_difference_as_percent_of_the_mean_size": 5.6, "mean_absolute_difference_in_changes_between_members_as_percent_of_their_mean_size": 4.3}, "LDA against r²SCAN+rVV10": {"on_each_member's_sign": {"agree": 4, "disagree": 0}, "on_each_pair's_order": {"agree": 6, "disagree": 0}, "mean_difference": 15.0, "mean_absolute_difference_as_percent_of_the_mean_size": 15.7, "mean_absolute_difference_in_changes_between_members_as_percent_of_their_mean_size": 14.6}, "HSE06 against r²SCAN+rVV10": {"on_each_member's_sign": {"agree": 4, "disagree": 0}, "on_each_pair's_order": {"agree": 6, "disagree": 0}, "mean_difference": -1.18, "mean_absolute_difference_as_percent_of_the_mean_size": 1.2, "mean_absolute_difference_in_changes_between_members_as_percent_of_their_mean_size": 2.7}}}]}